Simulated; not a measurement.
{"material": "Fd-3m Lu₂Sn₂O₇(110) on P-4m2 AlInAs₂(100) [zincblende (110)]", "family": "junctions of semiconductors and insulators", "design": {"substrate": "AlInAs2", "film": "Lu2Sn2O7", "fit": 1}, "method": "One abrupt interface between two stoichiometric slabs in vacuum, at 0 K, with the film strained to the substrate. Indices are on the axes of each space group's standard setting. Each crystal was relaxed beforehand in r²SCAN+rVV10 in VASP. The learned potential PET-MAD ranked its faces and endings, and with D3 chose the arrangement, and but for magnetic metals and some other magnets set the film's thinning and inner displacements and each slab's far face, which DFT holds as they are. r²SCAN+rVV10 in our DFT code (PAW, 480 eV, dipole correction) relaxed up to 6 Å on each side of the interface, and the same atoms of each slab alone, for up to three pairs of endings. The values are those of the pair with the highest work of separation less the cost of its two cuts, which is the potential's less what the bare slabs gain in DFT. Band edges are those of the unstrained bulk crystals in HSE06, plus any spin–orbit shift from r²SCAN in VASP, lined up by the atoms' potentials in each slab's middle, and followed to the interface along any field there.", "check_against_measurements": {"summary": "The valence offsets were compared with published measurements on 103 pairs, whatever face was measured, and the conduction offsets on 40, many of them derived from measured gaps. They were 0.91 and 0.93 eV off (root mean square). Half of the valence offsets were within 0.38 eV, but 19 missed by over 1 eV, and the worst by 3.9 eV. Sorted afterwards, those with a face that is said to be made neutral by a partly filled plane, or with a warning of a field, did no better than predicting no change, and those with a gap of over 6 eV were about 1.2 eV off. The work and the dipole are unchecked. About a fifth of the library was added after this comparison: most of its magnets, ordered alloys and semimetals, every crystal of over 24 atoms, and those with Pr, Nd or a noble gas.", "properties": {"valence offset": {"bar": "missed, with a mean error in a change of 0.92 eV, against a bar of 0.35 and 1.76 for predicting no change", "least_change_taken_as_resolved": "0.95 eV"}, "conduction offset": {"bar": "missed, with a mean error in a change of 0.70 eV, against a bar of 0.35 and 1.42 for predicting no change", "least_change_taken_as_resolved": "0.95 eV"}}}, "known_limit": "Where our DFT code holds a lanthanide's 4f shell in the core, it uses pslibrary's PAW files with an added f projector. That projector was set by agreement with VASP, so a repeat in VASP isn't wholly independent.", "warnings": ["Under this face, AlInAs₂'s ordered cell has planes with unlike shares of In and Al, where a random alloy's are alike. So its bare levels and the values belong to this ordering and ending, and needn't be the alloy's.", "The 4f electrons of Lu are held in the core, as for a trivalent atom, by pslibrary's PAW files with an added f projector that was set by agreement with VASP.", "AlInAs₂ is a small ordered cell, which stands for a crystal whose mixed atoms are usually disordered. Its gap and band edges may differ from a random one's by a few tenths of an eV.", "Nothing tests how far the two crystals would react in time, or whether this interface could be grown. Other faces, endings or oxygen contents can give very different values."], "caution": "Some of these results are doubtful; see the notes after them.", "substrate": {"formula": "AlInAs2", "space_group": "P-4m2", "lattice_lengths_A": [4.14, 4.14, 5.898], "face": "(100)", "cells_in_the_ending": 1, "outer_planes_before_relaxing": "AlAs, InAs at 2.1 Å", "on_the_relaxed_bare_face": "each element's outermost atom lies at a depth of 0.0 Å for As, 0.8 Å for Al and 2.2 Å for In", "hse06_gap_eV": 1.4, "r2scan_rvv10_gap_without_spin_orbit_coupling_eV": 1.22, "spin_orbit_coupling_included": true, "bare_ionisation_energy_eV": 5.44, "bare_electron_affinity_eV": 4.05}, "film": {"formula": "Lu2Sn2O7", "space_group": "Fd-3m", "lattice_lengths_A": [10.24, 10.24, 10.24], "face": "(110)", "cells_in_the_ending": 1, "outer_planes_before_relaxing": "LuSnO₂, O₂ at 0.5 Å, Lu₂Sn₂O₆ at 2.0 Å (the cut goes through a plane of Lu₂Sn₂O₄, and leaves it partly filled, with LuSnO₂)", "on_the_relaxed_bare_face": "each element's outermost atom lies at a depth of 0.0 Å for O, 0.2 Å for Sn and 0.3 Å for Lu", "note": "The lattice lengths are the unstrained crystal's, and the bare levels the strained film's.", "hse06_gap_eV": 4.45, "r2scan_rvv10_gap_without_spin_orbit_coupling_eV": 3.46, "spin_orbit_coupling_included": true, "bare_ionisation_energy_eV": 7.26, "bare_electron_affinity_eV": 2.81}, "fit": "1 cell of Lu₂Sn₂O₇(110) on 3 of AlInAs₂(100), with [1-10] along [011], in 73.3 Å² and 182 atoms; the film is strained by −0.2% and −1.0% in the plane and +0.6% along its normal", "values": {"valence_offset_eV": -2.48, "conduction_offset_eV": 0.57, "work_of_separation_J_per_m2": 1.05, "shortest_distance_across_A": 1.74, "interface_dipole_eV": -0.66, "alignment": "straddling (type I), with the lower conduction edge in AlInAs₂ and the higher valence edge in AlInAs₂"}, "standard_errors": {}, "definitions": {"valence_offset_eV": "The film's valence edge less the substrate's.", "conduction_offset_eV": "The film's conduction edge less the substrate's.", "work_of_separation_J_per_m2": "The energy to part the interface into two relaxed slabs, with the film still strained.", "shortest_distance_across_A": "The shortest distance between an atom of the substrate and one of the film.", "interface_dipole_eV": "How far joining raises the film's levels against the substrate's, from where a common vacuum level puts them."}, "search": ["the learned potential PET-MAD, with D3's dispersion, relaxed 32 placings of 2 pairs of endings, and has a work of separation of 0.96 J/m² for this one", "AlInAs₂ ends, before relaxing and in one cell of its face, in AlAs, InAs at 2.1 Å", "Lu₂Sn₂O₇ ends, before relaxing and in one cell of its face, in LuSnO₂, O₂ at 0.5 Å, Lu₂Sn₂O₆ at 2.0 Å (the cut goes through a plane of Lu₂Sn₂O₄, and leaves it partly filled, with LuSnO₂)", "AlInAs₂'s indices are on its ordered cell's axes, and its (100) is the (110) face of its parent zincblende"], "other_endings": ["in the same DFT with AlInAs₂ ending in InAs, AlAs at 2.1 Å, which ranks 0.41 J/m² behind: valence offset −2.37 eV, conduction offset +0.69 eV, dipole −0.44 eV and work of separation 0.65 J/m², with a bare ionisation energy of 5.33 eV for AlInAs₂ and O–As nearest across (its joined cell's furthest atom, of O, moved 1.01 Å)"], "bonding": "shortest distance across 1.74 Å (O–Al, the film's atom first); contacts within 1.17 times their covalent radii and 0.7 Å of both atoms' shortest: O–Al 1.4 per nm² at 1.74 Å, O–As 1.4 per nm² at 1.83 Å, Sn–Al 1.4 per nm² at 2.69 Å, Lu–As 1.4 per nm² at 2.83 Å", "structure": {"cell_A": [[4.14, 5.898, 0.0], [-8.28, 5.898, 0.0], [0.0, 0.0, 57.6]], "symbols": "In As Al As In As Al As In As Al As In As Al As In As Al As In As Al As In As Al As In As Al As In As Al As In As Al As In As Al As In As Al As In As Al As In As Al As In As Al As In As Al As In As Al As In As Al As O O Lu Sn O O Lu Lu Sn Sn O O O O O O O O O O Lu Lu Sn Sn O O O O Lu Lu Sn Sn O O O O O O O O O O Lu Lu Sn Sn O O O O Lu Lu Sn Sn O O O O O O O O O O Lu Lu Sn Sn O O O O Lu Lu Sn Sn O O O O O O O O O O Lu Lu Sn Sn O O O O Lu Lu Sn Sn O O O O O O O O Lu Sn O O", "substrate_atoms": 72, "positions_from_the_learned_potential_A": [[-4.14, 5.46, 7.84], [-2.07, 9.97, 7.18], [-2.07, 8.85, 9.36], [-4.14, 7.5, 9.43], [-4.14, 5.88, 11.52], [-2.07, 10.16, 11.49], [-2.07, 8.85, 13.57], [-4.14, 7.5, 13.57], [-4.14, 5.9, 15.64], [-2.07, 10.2, 15.64], [-2.07, 8.85, 17.71], [-4.14, 7.5, 17.71], [-4.14, 5.9, 19.78], [-2.07, 10.2, 19.78], [-2.07, 8.85, 21.85], [-4.14, 7.5, 21.85], [-4.14, 5.9, 23.92], [-2.07, 10.2, 23.92], [-2.06, 8.84, 25.93], [-4.13, 7.52, 25.93], [-4.05, 5.89, 27.95], [-6.23, 4.47, 27.83], [-2.03, 8.81, 29.63], [-4.08, 7.54, 29.94], [-4.14, 11.36, 7.84], [2.07, 4.08, 7.18], [-6.21, 8.85, 9.36], [0.0, 1.6, 9.43], [-4.14, 11.78, 11.52], [2.07, 4.27, 11.49], [2.07, 2.95, 13.57], [0.0, 1.6, 13.57], [0.0, 0.0, 15.64], [2.07, 4.3, 15.64], [2.07, 2.95, 17.71], [0.0, 1.6, 17.71], [0.0, 0.0, 19.78], [2.07, 4.3, 19.78], [2.07, 2.95, 21.85], [0.0, 1.6, 21.85], [0.0, 0.0, 23.92], [2.07, 4.3, 23.92], [-6.21, 8.84, 25.97], [-0.0, 1.59, 26.03], [-0.03, 0.16, 28.28], [2.11, 4.34, 28.01], [-6.27, 8.51, 29.7], [0.05, 1.51, 30.57], [-0.0, 5.46, 7.84], [-2.07, 4.08, 7.18], [-2.07, 2.95, 9.36], [0.0, 7.5, 9.43], [0.0, 5.88, 11.52], [-2.07, 4.27, 11.49], [-2.07, 2.95, 13.57], [0.0, 7.5, 13.57], [-0.0, 5.9, 15.64], [-2.07, 4.3, 15.64], [-2.07, 2.95, 17.71], [0.0, 7.5, 17.71], [-0.0, 5.9, 19.78], [-2.07, 4.3, 19.78], [-2.07, 2.95, 21.85], [0.0, 7.5, 21.85], [-0.0, 5.9, 23.92], [-2.07, 4.3, 23.92], [-2.08, 2.91, 26.01], [-0.02, 7.44, 26.07], [-0.07, 5.75, 28.14], [-2.13, 4.13, 28.16], [-2.02, 2.95, 30.43], [-0.02, 7.4, 30.2], [-3.06, 4.11, 50.42], [-0.9, 7.2, 50.41], [-3.09, 6.43, 50.11], [-0.81, 9.24, 50.22], [-2.85, 8.89, 50.09], [-5.29, 5.39, 50.07], [-0.05, 6.48, 48.4], [-2.11, 3.54, 48.4], [-4.05, 9.43, 48.55], [-6.21, 6.35, 48.55], [-2.29, 5.87, 48.31], [1.92, 7.3, 48.35], [-3.88, 11.42, 48.64], [-4.85, 7.69, 49.09], [-0.32, 8.89, 48.34], [0.03, 4.23, 48.56], [-3.04, 8.79, 46.92], [-5.36, 9.97, 47.09], [-7.15, 7.42, 47.09], [-5.28, 5.6, 46.91], [3.06, 6.49, 46.78], [-3.02, 6.39, 46.4], [-1.09, 9.44, 46.59], [0.97, 3.55, 46.86], [-3.29, 4.07, 46.28], [-0.9, 2.96, 46.35], [0.89, 5.51, 46.34], [-0.93, 7.42, 46.28], [-6.27, 6.52, 44.82], [-4.22, 9.44, 44.82], [-2.06, 3.48, 44.79], [0.03, 6.45, 44.78], [-4.17, 11.63, 44.85], [-4.17, 7.22, 44.75], [-1.78, 5.5, 44.75], [1.8, 7.39, 44.77], [1.74, 3.0, 44.89], [-1.84, 9.97, 44.81], [-0.92, 2.97, 43.21], [-3.24, 4.04, 43.22], [-0.91, 7.38, 43.21], [0.9, 5.52, 43.22], [-3.11, 6.46, 42.98], [3.1, 6.46, 42.98], [1.03, 3.51, 42.98], [-1.04, 9.4, 42.98], [-5.31, 9.94, 42.74], [-2.98, 8.87, 42.74], [-5.31, 5.52, 42.74], [-7.12, 7.38, 42.74], [-0.01, 6.46, 41.16], [-2.08, 3.51, 41.15], [-4.15, 9.4, 41.16], [-6.22, 6.46, 41.16], [-2.08, 5.72, 41.16], [2.07, 7.19, 41.16], [-3.86, 11.4, 41.16], [-4.44, 7.41, 41.16], [-0.3, 8.9, 41.16], [0.29, 4.02, 41.16], [-2.98, 8.87, 39.57], [-5.31, 9.94, 39.57], [-7.12, 7.38, 39.57], [-5.31, 5.52, 39.57], [3.1, 6.46, 39.33], [-3.11, 6.46, 39.33], [-1.04, 9.4, 39.33], [1.03, 3.51, 39.34], [-3.24, 4.04, 39.1], [-0.91, 2.97, 39.1], [0.9, 5.52, 39.09], [-0.91, 7.38, 39.1], [-6.24, 6.47, 37.52], [-4.18, 9.42, 37.54], [-2.07, 3.5, 37.53], [-0.0, 6.45, 37.53], [-4.16, 11.61, 37.57], [-4.16, 7.19, 37.59], [-1.82, 5.53, 37.54], [1.77, 7.4, 37.55], [1.8, 2.95, 37.36], [-1.78, 9.96, 37.45], [-0.85, 3.01, 36.01], [-3.27, 3.99, 35.97], [-0.85, 7.44, 35.95], [0.85, 5.44, 36.01], [-3.01, 6.38, 35.88], [2.93, 6.56, 35.8], [1.08, 3.47, 35.41], [-1.08, 9.44, 35.62], [3.04, 4.34, 35.33], [-3.09, 8.7, 35.53], [-5.2, 5.69, 35.44], [-7.37, 7.19, 35.31], [0.01, 6.39, 33.97], [-2.0, 3.51, 33.97], [-4.17, 9.28, 33.92], [-6.18, 6.48, 33.85], [-2.16, 5.75, 34.04], [1.95, 7.27, 34.05], [-3.13, 10.83, 33.18], [-5.89, 8.41, 33.49], [-0.45, 9.03, 33.73], [0.1, 4.18, 33.79], [-2.99, 8.22, 32.75], [-4.87, 5.72, 32.55], [-2.8, 6.15, 32.06], [-1.52, 9.7, 32.12], [-2.37, 3.99, 31.77], [-0.62, 6.7, 31.76]], "relaxed_positions_A": [[-4.14, 5.46, 7.84], [-2.07, 9.97, 7.18], [-2.07, 8.85, 9.36], [-4.14, 7.5, 9.43], [-4.14, 5.88, 11.52], [-2.07, 10.16, 11.49], [-2.07, 8.85, 13.57], [-4.14, 7.5, 13.57], [-4.14, 5.9, 15.64], [-2.07, 10.2, 15.64], [-2.07, 8.85, 17.71], [-4.14, 7.5, 17.71], [-4.14, 5.9, 19.78], [-2.07, 10.2, 19.78], [-2.07, 8.85, 21.85], [-4.14, 7.5, 21.85], [-4.14, 5.9, 23.92], [-2.07, 10.2, 23.92], [-2.05, 8.85, 25.94], [-4.11, 7.52, 25.92], [-4.04, 5.92, 27.96], [-6.21, 4.5, 27.84], [-2.0, 8.82, 29.63], [-4.05, 7.54, 29.97], [-4.14, 11.36, 7.84], [2.07, 4.08, 7.18], [-6.21, 8.85, 9.36], [0.0, 1.6, 9.43], [-4.14, 11.78, 11.52], [2.07, 4.27, 11.49], [2.07, 2.95, 13.57], [0.0, 1.6, 13.57], [0.0, 0.0, 15.64], [2.07, 4.3, 15.64], [2.07, 2.95, 17.71], [0.0, 1.6, 17.71], [0.0, 0.0, 19.78], [2.07, 4.3, 19.78], [2.07, 2.95, 21.85], [0.0, 1.6, 21.85], [0.0, 0.0, 23.92], [2.07, 4.3, 23.92], [-6.2, 8.84, 25.97], [-0.0, 1.58, 26.05], [-0.02, 0.17, 28.3], [2.12, 4.33, 28.01], [-6.25, 8.5, 29.71], [0.07, 1.52, 30.61], [-0.0, 5.46, 7.84], [-2.07, 4.08, 7.18], [-2.07, 2.95, 9.36], [0.0, 7.5, 9.43], [0.0, 5.88, 11.52], [-2.07, 4.27, 11.49], [-2.07, 2.95, 13.57], [0.0, 7.5, 13.57], [0.0, 5.9, 15.64], [-2.07, 4.3, 15.64], [-2.07, 2.95, 17.71], [0.0, 7.5, 17.71], [0.0, 5.9, 19.78], [-2.07, 4.3, 19.78], [-2.07, 2.95, 21.85], [0.0, 7.5, 21.85], [0.0, 5.9, 23.92], [-2.07, 4.3, 23.92], [-2.08, 2.91, 26.02], [-0.02, 7.43, 26.08], [-0.07, 5.72, 28.14], [-2.14, 4.13, 28.18], [-2.01, 2.96, 30.45], [-0.01, 7.38, 30.2], [-3.07, 4.12, 50.36], [-0.91, 7.2, 50.36], [-3.09, 6.44, 50.06], [-0.82, 9.25, 50.16], [-2.85, 8.89, 50.03], [-5.29, 5.39, 50.02], [-0.05, 6.48, 48.35], [-2.11, 3.55, 48.34], [-4.05, 9.44, 48.5], [-6.21, 6.35, 48.49], [-2.29, 5.87, 48.26], [1.92, 7.31, 48.29], [-3.88, 11.42, 48.58], [-4.85, 7.69, 49.03], [-0.32, 8.89, 48.28], [0.03, 4.23, 48.5], [-3.04, 8.79, 46.86], [-5.36, 9.97, 47.03], [-7.15, 7.43, 47.03], [-5.28, 5.61, 46.86], [3.05, 6.49, 46.72], [-3.03, 6.4, 46.34], [-1.09, 9.44, 46.54], [0.97, 3.55, 46.8], [-3.29, 4.08, 46.22], [-0.9, 2.97, 46.29], [0.89, 5.52, 46.29], [-0.94, 7.43, 46.22], [-6.27, 6.52, 44.77], [-4.22, 9.44, 44.76], [-2.06, 3.48, 44.73], [0.02, 6.46, 44.73], [-4.17, 11.64, 44.79], [-4.18, 7.22, 44.69], [-1.78, 5.51, 44.69], [1.8, 7.39, 44.72], [1.73, 3.0, 44.84], [-1.84, 9.98, 44.76], [-0.92, 2.97, 43.16], [-3.24, 4.04, 43.16], [-0.91, 7.39, 43.16], [0.9, 5.53, 43.16], [-3.11, 6.46, 42.92], [3.1, 6.46, 42.92], [1.03, 3.51, 42.92], [-1.04, 9.41, 42.92], [-5.31, 9.94, 42.69], [-2.99, 8.87, 42.69], [-5.31, 5.53, 42.68], [-7.12, 7.39, 42.69], [-0.01, 6.46, 41.1], [-2.08, 3.51, 41.1], [-4.15, 9.41, 41.1], [-6.22, 6.46, 41.1], [-2.09, 5.73, 41.1], [2.07, 7.19, 41.1], [-3.86, 11.41, 41.1], [-4.44, 7.41, 41.1], [-0.3, 8.9, 41.1], [0.28, 4.02, 41.1], [-2.99, 8.87, 39.51], [-5.31, 9.94, 39.52], [-7.12, 7.39, 39.51], [-5.31, 5.53, 39.52], [3.1, 6.46, 39.28], [-3.11, 6.46, 39.28], [-1.04, 9.41, 39.28], [1.03, 3.51, 39.28], [-3.24, 4.04, 39.04], [-0.92, 2.98, 39.04], [0.89, 5.53, 39.04], [-0.91, 7.39, 39.04], [-6.25, 6.48, 37.48], [-4.18, 9.42, 37.5], [-2.06, 3.51, 37.48], [-0.01, 6.45, 37.48], [-4.16, 11.62, 37.56], [-4.17, 7.2, 37.58], [-1.83, 5.54, 37.51], [1.78, 7.4, 37.52], [1.82, 2.93, 37.31], [-1.81, 9.98, 37.41], [-0.84, 3.01, 35.97], [-3.28, 4.01, 35.93], [-0.86, 7.44, 35.91], [0.86, 5.45, 35.97], [-3.02, 6.39, 35.86], [2.92, 6.57, 35.78], [1.08, 3.46, 35.37], [-1.08, 9.44, 35.6], [3.07, 4.38, 35.33], [-3.11, 8.68, 35.54], [-5.19, 5.72, 35.44], [-7.41, 7.15, 35.31], [-0.0, 6.39, 33.95], [-2.01, 3.52, 33.97], [-4.17, 9.29, 33.94], [-6.2, 6.49, 33.85], [-2.16, 5.75, 34.05], [1.91, 7.3, 34.07], [-3.13, 10.82, 33.18], [-5.92, 8.44, 33.6], [-0.45, 9.04, 33.72], [0.08, 4.2, 33.77], [-3.01, 8.21, 32.77], [-4.86, 5.74, 32.57], [-2.8, 6.15, 32.09], [-1.54, 9.72, 32.13], [-2.37, 4.0, 31.79], [-0.64, 6.71, 31.79]], "largest_force_eV_per_A": 0.054}, "notes_on_the_results": {"warnings": ["Lu₂Sn₂O₇'s bare levels, and so the dipole, are those of its partly filled plane, and may be far from a real surface's. So may the line-up, where the crystals hardly bond.", "The joined cell has rearranged, moving an atom of O in Lu₂Sn₂O₇ by 1.8 Å, and another search could end elsewhere.", "The crystals have begun to react or mix, and the values include that. These atoms have lost at least half of their shortest bonds to their own crystal, and are bonded to the other: 1 O of Lu₂Sn₂O₇ (from Sn to Al) and 1 O of Lu₂Sn₂O₇ (from Sn to As)."]}, "run_times": ["structure search with the learned potential PET-MAD and D3 (182 atoms): 551 s on 16 vCPUs (AMD EPYC).", "r²SCAN+rVV10 potentials and edges of a bulk crystal in our DFT code (4 atoms): 4 s on 16 vCPUs (AMD EPYC).", "HSE06 band edges of a bulk crystal in our DFT code (4 atoms): 7 s on 16 vCPUs (AMD EPYC).", "r²SCAN+rVV10 potentials and edges of a bulk crystal in our DFT code (22 atoms): 13 s on 16 vCPUs (Intel Xeon).", "HSE06 band edges of a bulk crystal in our DFT code (22 atoms): 126 s on 60 vCPUs (AMD EPYC).", "r²SCAN+rVV10 relaxation of a slab in our DFT code, 3 runs (110 to 182 atoms): 272 to 4,706 s each on 16 vCPUs (Intel Xeon).", "r²SCAN+rVV10 single point of a slab in our DFT code, 3 runs (110 to 182 atoms): 223 to 2,008 s each on 16 vCPUs (Intel Xeon).", "r²SCAN+rVV10 relaxation of a slab in our DFT code, 2 runs (72 atoms): 33 to 62 s each on 16 vCPUs (AMD EPYC, Intel Xeon).", "r²SCAN+rVV10 single point of a slab in our DFT code, 2 runs (72 atoms): 113 to 176 s each on 16 vCPUs (Intel Xeon)."]}